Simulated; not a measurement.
{"property": "nucleation of a metal on a surface: a small cluster, flat against heaped", "metal": "Cu", "atoms": 5, "substrate": "bare GaN(10-10)", "series": ["Cu clusters on bare GaN(10-10), by the number of atoms", "Clusters of 5 atoms on bare GaN(10-10), by the metal", "Clusters of 5 Cu atoms, by the substrate"], "slab": "The slab was cut from the bulk crystal, with 4 bilayers and a bare, relaxed back. The lowest 2 are held. Its cell has 96 atoms.", "method": "Plane-wave PAW DFT, with a dipole correction, a 2×2 k-mesh and 0.03 eV of Gaussian smearing, from which the energies are extrapolated to none. r²SCAN+rVV10 (cutoff 510 eV) chose the structures. PBEsol (510 eV) and rev-vdW-DF2 (510 eV) relaxed those again wherever they give a value, with no wider search. All are on r²SCAN+rVV10's lattice. In the DFT code each final energy had a search for lower electronic states with collinear spins, which doesn't try every magnetic order. There is no spin–orbit, zero-point or thermal term, and no vibrations were calculated. The free atom is in each method's lowest state, which needn't be the real atom's.", "search": "The learned potentials PET-MAD-S v1.6.0 and PET-OMat-S v1.0.0 (with D3) and a third one relaxed 470 random, grown and altered starts, and any that split or came within 4.3 Å of its periodic image was dropped. r²SCAN+rVV10 at 450 eV on a 1×1 k-mesh shifted off Γ began to relax 23 of their low structures, and went on with 7, of which 3 had the full settings. A potential also chose some of the relaxations' steps, but every structure here ends on DFT's own forces (at most 0.06 eV/Å, or 0.08 in the other relaxed methods).", "definitions": "A cluster is heaped if an atom sits on top of others, or stands over 1.2 Å above one and clearly further from the slab, so an upright one counts. Any other is called flat, and can be tilted, puckered or even three-dimensional. Either may be a saddle. One under which a bond of the slab has parted counts apart, as reacted. Reactions, alloying and defects weren't searched for. But for their difference, the energies are of the lower of flat and heaped, and a positive binding is a gain.", "known_errors": "This method missed our own marks against measurements. In r²SCAN+rVV10, dimers' binding on metals had a median error of 47% (0.09 eV; always guessing the measured median gives 34%), too strong in 6 of 14, with the right sign in 10 of 11 changes over 0.1 eV. Lone atoms' binding, nearly all on metals, had a median error of 26% (0.53 eV; always guessing the measured median gives 15%), too strong in 21 of 26, with the right sign in 48 of 62 changes over 0.1 eV. Whether the flat cluster of six is the lower gave the observed wetting in 50 of 59 pairs, and wrongly said 'wets' in 9 and 'does not wet' in 0, while guessing that metals alone are wetted gets 50. No nitride, silica or passivated face was among these. A search of twice the effort from another seed, on 25 random pairs of this sort, ended over 0.1 eV lower for 8 of 129 structures and as much higher for 1 (by at most 1.2 eV, or 11% of that one's binding against free atoms). It found 6 forms that the first hadn't, and missed 3. With a denser mesh (and a metal one layer thicker) or a wider sheet, the binding per atom of 12 clusters of four against free atoms moved by at most 0.09 eV (2%). Heaped less flat moved by at most 0.11 eV (10% of its mean size), but for one case whose new search missed the lowest heap, by 2.0 eV.", "energies_eV": {"heaped less flat, for the whole cluster (positive if flat is lower)": {"r²SCAN+rVV10": 0.32, "PBEsol": 0.33, "rev-vdW-DF2": 0.17}, "binding per atom, against lone adatoms": {"r²SCAN+rVV10": 0.68, "PBEsol": 0.77, "rev-vdW-DF2": 0.64}, "binding of the last atom, against a lone adatom": {"r²SCAN+rVV10": 1.01, "PBEsol": 1.12, "rev-vdW-DF2": 0.96}, "energy per atom over the bulk metal": {"r²SCAN+rVV10": 0.92, "PBEsol": 0.91, "rev-vdW-DF2": 0.76}, "binding per atom, against free atoms": {"r²SCAN+rVV10": 3.22, "PBEsol": 3.16, "rev-vdW-DF2": 2.84}, "binding against two clusters, of 3 and 2 atoms": {"r²SCAN+rVV10": 1.03, "PBEsol": 1.08, "rev-vdW-DF2": 0.84}}, "agreement_on_the_sign": {"heaped less flat, for the whole cluster (positive if flat is lower)": "all 3 methods agree", "binding per atom, against lone adatoms": "all 3 methods agree"}, "structures_in_r²SCAN+rVV10": {"surface_cell_ang": [[10.85, 0.0], [-4.94, 9.09]], "flat": {"shape": "planar", "raised_atoms": 0, "distances_between_neighbours_ang": [2.35, 2.35, 2.35, 2.35, 2.57, 2.7, 2.7], "each_atom's_nearest_in_the_slab_ang": ["N 1.91", "N 1.94", "Ga 2.55, Ga 2.70", "Ga 2.55, Ga 2.70", "N 1.94"], "heights_over_the_clean_slab's_highest_atom_but_H_ang": [1.48, 1.45, 2.09, 2.09, 1.45], "largest_move_of_a_slab_atom_but_H_ang": 0.38, "bader_charge_e": 0.56, "atoms'_Hirshfeld_moments_muB": [0.0, 0.1, 0.1, 0.1, 0.1], "moment_of_the_cell_muB": 1.0, "highest_filled_and_lowest_empty_level_on_the_mesh_from_the_vacuum_eV": [-4.29, -3.97], "binding_within_the_cluster_lifted_off_and_frozen_eV": 8.65, "binding_of_that_frozen_cluster_to_the_slab_eV": 7.43, "distance_to_its_periodic_image_ang": 6.5, "atoms_from_its_middle_ang": ["Cu 0.38 -0.70 -0.23", "Cu -2.05 -1.89 -0.26", "Cu -1.64 0.34 0.38", "Cu 0.61 1.56 0.38", "Cu 2.70 0.69 -0.26"], "nearest_slab_atoms_ang": ["N 0.94 -1.73 -1.73", "N -1.85 -3.22 -1.66", "N 3.71 -0.20 -1.66", "Ga -3.36 -0.30 -1.60", "Ga 2.09 2.66 -1.61", "Ga -0.64 1.18 -1.81", "Ga 2.02 -0.37 -2.63", "Ga -0.79 -1.89 -2.63", "N 1.09 1.31 -2.68", "N -1.69 -0.20 -2.68", "Ga -3.60 -3.46 -2.50", "Ga 4.86 1.13 -2.50", "N -1.53 2.82 -1.74", "N 3.86 2.81 -2.54", "N -4.46 -1.70 -2.54"]}, "heaped": {"shape": "three-dimensional", "raised_atoms": 1, "distances_between_neighbours_ang": [2.3, 2.36, 2.39, 2.41, 2.45, 2.46, 2.81], "each_atom's_nearest_in_the_slab_ang": ["N 1.92", "N 3.90", "N 1.95", "Ga 2.41", "N 1.88"], "heights_over_the_clean_slab's_highest_atom_but_H_ang": [1.56, 3.61, 1.47, 2.37, 1.73], "largest_move_of_a_slab_atom_but_H_ang": 0.46, "bader_charge_e": 0.53, "atoms'_Hirshfeld_moments_muB": [0.3, 0.1, 0.0, 0.0, 0.0], "moment_of_the_cell_muB": 1.0, "highest_filled_and_lowest_empty_level_on_the_mesh_from_the_vacuum_eV": [-4.25, -3.73], "binding_within_the_cluster_lifted_off_and_frozen_eV": 7.94, "binding_of_that_frozen_cluster_to_the_slab_eV": 7.82, "distance_to_its_periodic_image_ang": 5.5, "atoms_from_its_middle_ang": ["Cu -0.25 1.96 -0.59", "Cu -0.77 0.91 1.47", "Cu 2.11 -2.26 -0.68", "Cu 0.61 -0.60 0.22", "Cu -1.69 -0.02 -0.42"], "nearest_slab_atoms_ang": ["N -2.32 -0.32 -2.17", "N 0.46 1.22 -2.22", "N 2.93 -3.38 -2.04", "Ga 1.36 -0.48 -2.06", "Ga -1.08 4.01 -1.98", "Ga -1.41 -1.94 -2.39", "Ga 1.25 -3.56 -2.99", "Ga -1.24 1.03 -3.08", "Ga 4.02 -2.05 -2.93", "N 0.32 -1.83 -3.10", "Ga 1.57 2.55 -3.01", "N 3.07 -0.33 -3.03", "N -2.17 2.73 -3.06"]}}, "lone_adatom": {"binding_against_the_free_atom_eV": {"r²SCAN+rVV10": 2.54, "PBEsol": 2.39, "rev-vdW-DF2": 2.19}, "in_r²SCAN+rVV10": {"each_atom's_nearest_in_the_slab_ang": ["N 1.90"], "heights_over_the_clean_slab's_highest_atom_but_H_ang": [1.43], "largest_move_of_a_slab_atom_but_H_ang": 0.34, "bader_charge_e": 0.22, "atoms'_Hirshfeld_moments_muB": [0.5], "moment_of_the_cell_muB": 1.0, "highest_filled_and_lowest_empty_level_on_the_mesh_from_the_vacuum_eV": [-4.88, -4.03]}}, "free_atom's_unpaired_electrons": {"r²SCAN+rVV10": 1.0, "PBEsol": 1.0, "rev-vdW-DF2": 1.0, "HSE06+D3(BJ)": 1.0}, "bulk_metal_cohesive_energy_eV": {"r²SCAN+rVV10": 4.14, "PBEsol": 4.08, "rev-vdW-DF2": 3.6}, "clean_slab_in_r²SCAN+rVV10": {"band_edges_from_the_vacuum_on_a_2x2_mesh_through_Gamma_eV": [-5.87, -3.91]}, "other_runs": "Those of the lone adatom, the clean slab and the other references are in this pair's record of two atoms, and each smaller cluster's in its own.", "run_times": ["relaxations with a learned potential, and not DFT, 5 runs (101 atoms): 1 to 17 s each on one shared H100.", "search for a cluster's structures on the learned potential PET-MAD-S v1.6.0 (101 atoms): 850 s on 8 vCPUs (AMD EPYC).", "search for a cluster's structures on the learned potential PET-OMat-S v1.0.0 (101 atoms): 296 s on 8 vCPUs (AMD EPYC).", "r²SCAN+rVV10 points of a first look at a cluster, in the DFT code, 12 runs (101 atoms): 93 to 157 s each on 8 vCPUs (AMD EPYC).", "r²SCAN+rVV10 points of a first look at a cluster (first steps chosen on PET-MAD-S v1.6.0, corrected to them), in the DFT code, 8 runs (101 atoms): 137 to 314 s each on 8 vCPUs (AMD EPYC).", "r²SCAN+rVV10 points of a first look at a cluster (first steps chosen on PET-OMat-S v1.0.0, corrected to them), in the DFT code, 3 runs (101 atoms): 144 to 176 s each on 8 vCPUs (AMD EPYC).", "r²SCAN+rVV10 points that relax a cluster (first steps chosen on PET-OMat-S v1.0.0, corrected to them), in the DFT code, 2 runs (101 atoms): 96 to 253 s each on 8 vCPUs (AMD EPYC).", "r²SCAN+rVV10 points that relax a cluster, in the DFT code, 3 runs (101 atoms): 63 to 116 s each on 8 vCPUs (AMD EPYC).", "r²SCAN+rVV10 points that relax a cluster (first steps chosen on PET-MAD-S v1.6.0, corrected to them), in the DFT code, 2 runs (101 atoms): 182 to 190 s each on 8 vCPUs (AMD EPYC).", "r²SCAN+rVV10 points that relax a cluster, with the search for lower states (first steps chosen on PET-OMat-S v1.0.0, corrected to them), in the DFT code, 2 runs (101 atoms): 573 to 619 s each on 16 vCPUs (AMD EPYC).", "r²SCAN+rVV10 points that relax a cluster, with the search for lower states, in the DFT code (101 atoms): 496 s on 16 vCPUs (AMD EPYC).", "PBEsol points that relax a cluster, with the search for lower states (first steps chosen on PET-OMat-S v1.0.0, corrected to them), in the DFT code (101 atoms): 456 s on 16 vCPUs (AMD EPYC).", "rev-vdW-DF2 points that relax a cluster, with the search for lower states (first steps chosen on PET-OMat-S v1.0.0, corrected to them), in the DFT code (101 atoms): 383 s on 16 vCPUs (AMD EPYC).", "r²SCAN+rVV10 single points of a cluster lifted off its slab, with the search for lower states, in the DFT code, 2 runs (5 atoms): 82 to 172 s each on 8 vCPUs (AMD EPYC).", "PBEsol points that relax a cluster, with the search for lower states, in the DFT code (101 atoms): 313 s on 16 vCPUs (AMD EPYC).", "rev-vdW-DF2 points that relax a cluster, with the search for lower states, in the DFT code (101 atoms): 285 s on 16 vCPUs (AMD EPYC)."]}